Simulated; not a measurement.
{"material": "I4/mmm Gd₂BiO₂(101) on Fm-3m Na₂Se(110)", "family": "metals on semiconductors and insulators", "design": {"substrate": "Na2Se", "film": "Gd2BiO2", "fit": 1}, "method": "One abrupt interface between two stoichiometric slabs in vacuum, at 0 K, with the film strained to the substrate. Indices are on the axes of each space group's standard setting. Each crystal was relaxed beforehand in r²SCAN+rVV10 in VASP. The learned potential PET-MAD ranked its faces and endings, and with D3 chose the arrangement, and but for magnetic metals and some other magnets set the film's thinning and inner displacements and each slab's far face, which DFT holds as they are. r²SCAN+rVV10 in our DFT code (PAW, 480 eV, dipole correction) relaxed up to 6 Å on each side of the interface, and the same atoms of each slab alone, for up to three pairs of endings. The values are those of the pair with the highest work of separation less the cost of its two cuts, which is the potential's less what the bare slabs gain in DFT. Band edges are those of the unstrained bulk crystals in HSE06, plus any spin–orbit shift from r²SCAN in VASP, lined up by the atoms' potentials in each slab's middle, and followed to the interface along any field there.", "check_against_measurements": {"summary": "The barriers were compared with published measurements on 249 pairs, whatever face was measured and with a pair's two barriers related by its measured gap, and were 0.45 eV off for electrons and 0.53 for holes (root mean square), with the largest misses on wide gaps. Their differences between two substrates under one metal beat predicting none, though for electrons only narrowly without the gaps of over 5 eV, but those between two metals on one substrate didn't: they were 0.44 eV off against 0.38, though 70% of those measured at 0.2 eV or more had the right sign. The works were compared with those of 62 pairs, mostly from liquid drops on ceramics or glass and then raised by 28% (the median by which the solid metals' calculated surface energies exceed their liquids' measured surface tensions), and were 0.76 J/m² too high on average, most of all on nitrides, SiC and diamond, and their differences were worse than predicting none (1.04 against 0.54 J/m²). The dipole is unchecked. Where two metals' barriers were calculated to differ by 0.65 eV or more, the measured difference was typically a third of that, so a ranking of metals is the calculation's, and may not hold in real contacts. The 25 electron barriers that were calculated at 0.6 eV or less, with 1.5 eV or more for holes, were 0.5 eV too low on average. About a fifth of the library was added after this comparison: most of its magnets, ordered alloys and semimetals, every crystal of over 24 atoms, and those with Pr, Nd or a noble gas. Eleven electron barriers with those metals, seven of them Cr's, were then 0.77 eV off, or 0.43 without Cr on BN, which was 2.2 eV too low. Three more were stopped unfinished.", "properties": {"electron barrier": {"bar": "missed, with an error in a change of substrate of 0.63 eV, against a bar of 0.40 and 1.31 for predicting no change", "least_change_taken_as_resolved": "0.65 eV"}, "hole barrier": {"bar": "missed, with an error in a change of substrate of 0.80 eV, against a bar of 0.40 and 1.71 for predicting no change", "least_change_taken_as_resolved": "0.8 eV"}}, "failed": {"a barrier's change between two metals on one substrate": "an error of 0.44 eV, against a bar of 0.40 and 0.38 for predicting no change", "work of separation": "an error in a change of 1.04 J/m², against a bar of 0.45 and 0.54 for predicting no change"}}, "known_limit": "Against measurements of liquid metals on crystals with a gap, this method's works of separation did worse than predicting no change. They are those of ideal, clean faces, and can be many times the measured ones, above all on diamond, SiC and nitrides. Where our DFT code holds a lanthanide's 4f shell in the core, it uses pslibrary's PAW files with an added f projector. That projector was set by agreement with VASP, so a repeat in VASP isn't wholly independent. Our DFT code often warns that a k-mesh, which is shifted off Γ, lacks the crystal's symmetry. For 107 bulk crystals with that warning, the HSE06 gaps were within 0.1 eV of VASP's. Its effect on the slabs is untested.", "warnings": ["The 4f electrons of Gd are held in the core, as for a trivalent atom, by pslibrary's PAW files with an added f projector that was set by agreement with VASP.", "Nothing tests how far the two crystals would react in time, or whether this interface could be grown. Other faces, endings or oxygen contents can give very different values."], "caution": "Some of these results are doubtful; see the notes after them.", "substrate": {"formula": "Na2Se", "space_group": "Fm-3m", "lattice_lengths_A": [6.736, 6.736, 6.736], "face": "(110)", "cells_in_the_ending": 1, "outer_planes_before_relaxing": "Na₂Se, Na₂Se at 2.4 Å", "on_the_relaxed_bare_face": "each element's outermost atom lies at a depth of 0.0 Å for Se and 0.0 Å for Na", "hse06_gap_eV": 2.95, "r2scan_rvv10_gap_without_spin_orbit_coupling_eV": 2.66, "spin_orbit_coupling_included": true, "bare_ionisation_energy_eV": 5.27, "bare_electron_affinity_eV": 2.33}, "film": {"formula": "Gd2BiO2", "space_group": "I4/mmm", "lattice_lengths_A": [3.882, 3.882, 13.511], "face": "(101)", "cells_in_the_ending": 1, "outer_planes_before_relaxing": "Gd, O at 0.3 Å, Bi at 1.2 Å, O at 2.2 Å", "on_the_relaxed_bare_face": "each element's outermost atom lies at a depth of 0.0 Å for O, 0.0 Å for Gd and 1.2 Å for Bi", "note": "The lattice lengths are the unstrained crystal's, and the bare levels the strained film's.", "bare_work_function_eV": 2.57}, "fit": "6 cells of Gd₂BiO₂(101) on 5 of Na₂Se(110), with [010] along [1-11], in 160.4 Å² and 240 atoms; the film is strained by +0.2% and −2.2% in the plane and +1.5% along its normal", "values": {"electron_barrier_eV": 0.68, "hole_barrier_eV": 2.27, "work_of_separation_J_per_m2": 0.67, "shortest_distance_across_A": 2.24, "interface_dipole_eV": -0.44}, "standard_errors": {}, "definitions": {"electron_barrier_eV": "The substrate's conduction edge less the Fermi level.", "hole_barrier_eV": "The Fermi level less the substrate's valence edge.", "work_of_separation_J_per_m2": "The energy to part the interface into two relaxed slabs, with the film still strained.", "shortest_distance_across_A": "The shortest distance between an atom of the substrate and one of the film.", "interface_dipole_eV": "How far joining raises the film's levels against the substrate's, from where a common vacuum level puts them."}, "search": ["the learned potential PET-MAD, with D3's dispersion, relaxed 30 placings of 3 pairs of endings, and has a work of separation of 0.78 J/m² for this one", "Na₂Se ends, before relaxing and in one cell of its face, in Na₂Se, Na₂Se at 2.4 Å", "Gd₂BiO₂ ends, before relaxing and in one cell of its face, in Gd, O at 0.3 Å, Bi at 1.2 Å, O at 2.2 Å", "the potential has no spin, and was given Y in place of Gd"], "other_endings": ["in the same DFT with Gd₂BiO₂ ending in Bi, O at 0.9 Å, Gd at 1.2 Å, Gd at 2.5 Å, which ranks 0.05 J/m² behind: electron barrier 1.17 eV, hole barrier 1.77 eV, dipole +0.36 eV and work of separation 0.52 J/m², with a bare work function of 3.86 eV for Gd₂BiO₂ and O–Na nearest across (its joined cell's furthest atom, of Na, moved 1.26 Å; less sure, for a rearranged joined cell)", "in the same DFT with Gd₂BiO₂ ending in O, Gd at 0.3 Å, Gd at 1.6 Å, O at 1.9 Å, which ranks 0.11 J/m² behind: electron barrier −0.08 eV, hole barrier 3.03 eV, dipole +0.05 eV and work of separation 0.48 J/m², with a bare work function of 2.30 eV for Gd₂BiO₂ and O–Na nearest across (its joined cell's furthest atom, of Na, moved 1.44 Å; less sure, for charge in r²SCAN's own bands, a negative barrier and a rearranged joined cell)"], "bonding": "shortest distance across 2.24 Å (O–Na, the film's atom first); contacts within 1.17 times their covalent radii and 0.7 Å of both atoms' shortest: O–Na 3.1 per nm² at 2.24–2.45 Å, Gd–Se 3.1 per nm² at 2.84–3.21 Å, Bi–Na 0.6 per nm² at 3.43 Å, Gd–Na 1.2 per nm² at 3.53–4.23 Å", "structure": {"cell_A": [[-9.526, 6.736, 0.0], [-4.763, -13.471, 0.0], [0.0, 0.0, 46.08]], "symbols": "Na Na Se Na Na Se Na Na Se Na Na Se Na Na Se Na Na Se Na Na Se Na Na Se Na Na Se Na Na Se Na Na Se Na Na Se Na Na Se Na Na Se Na Na Se Na Na Se Na Na Se Na Na Se Na Na Se Na Na Se Na Na Se Na Na Se Na Na Se Na Na Se Na Na Se Na Na Se Na Na Se Na Na Se Na Na Se Na Na Se Na Na Se Na Na Se Na Na Se Na Na Se Na Na Se Na Na Se Na Na Se Na Na Se Na Na Se Na Na Se Gd O Bi O Gd Gd O Bi O Gd Gd O Bi O Gd Gd O Bi O Gd Gd O Bi O Gd Gd O Bi O Gd Gd O Bi O Gd Gd O Bi O Gd Gd O Bi O Gd Gd O Bi O Gd Gd O Bi O Gd Gd O Bi O Gd Gd O Bi O Gd Gd O Bi O Gd Gd O Bi O Gd Gd O Bi O Gd Gd O Bi O Gd Gd O Bi O Gd Gd O Bi O Gd Gd O Bi O Gd Gd O Bi O Gd Gd O Bi O Gd Gd O Bi O Gd Gd O Bi O Gd", "substrate_atoms": 120, "positions_from_the_learned_potential_A": [[-9.52, -1.83, 6.89], [-9.52, -4.91, 6.88], [-7.14, -3.37, 6.89], [-7.14, -5.04, 9.22], [-7.15, -1.7, 9.21], [-9.53, -6.74, 9.13], [-9.53, -1.68, 11.58], [-9.53, -5.05, 11.58], [-7.14, -3.37, 11.58], [-7.14, -5.05, 13.96], [-7.14, -1.68, 13.96], [-9.53, -6.74, 13.96], [-9.53, -1.68, 16.34], [-9.53, -5.05, 16.34], [-7.14, -3.37, 16.34], [-7.14, -5.05, 18.72], [-7.14, -1.68, 18.72], [-9.53, -6.74, 18.72], [-9.38, -1.87, 20.91], [-9.67, -4.93, 21.15], [-7.04, -3.51, 21.27], [-7.3, -6.29, 22.15], [-6.65, -1.44, 23.67], [-9.93, -6.82, 23.33], [-9.52, 4.9, 6.89], [-9.52, 1.82, 6.88], [-7.14, 3.36, 6.89], [-7.14, 1.7, 9.22], [-7.15, 5.04, 9.21], [-9.53, 0.0, 9.13], [-9.53, 5.05, 11.58], [-9.53, 1.68, 11.58], [-7.14, 3.37, 11.58], [-7.14, 1.68, 13.96], [-7.14, 5.05, 13.96], [-9.53, 0.0, 13.96], [-9.53, 5.05, 16.34], [-9.53, 1.68, 16.34], [-7.14, 3.37, 16.34], [-7.14, 1.68, 18.72], [-7.14, 5.05, 18.72], [-9.53, 0.0, 18.72], [-9.74, 4.9, 20.98], [-9.58, 1.64, 21.06], [-7.24, 3.41, 21.09], [-7.04, 1.76, 23.42], [-12.12, -7.2, 21.74], [-9.18, -0.28, 23.13], [-4.76, -1.83, 6.89], [-4.76, -4.91, 6.88], [-2.38, -3.37, 6.89], [-2.38, -5.04, 9.22], [-2.38, -1.7, 9.21], [-4.76, -6.74, 9.13], [-4.76, -1.68, 11.58], [-4.76, -5.05, 11.58], [-2.38, -3.37, 11.58], [-2.38, -5.05, 13.96], [-2.38, -1.68, 13.96], [-4.76, -6.74, 13.96], [-4.76, -1.68, 16.34], [-4.76, -5.05, 16.34], [-2.38, -3.37, 16.34], [-2.38, -5.05, 18.72], [-2.38, -1.68, 18.72], [-4.76, -6.74, 18.72], [-4.72, -1.67, 21.04], [-4.58, -5.07, 21.28], [-2.42, -3.39, 21.2], [-10.06, 1.94, 24.62], [-2.53, -1.73, 23.61], [-4.94, -6.88, 23.55], [-9.52, -8.57, 6.89], [-4.76, 1.82, 6.88], [-7.14, -10.11, 6.89], [-7.14, -11.77, 9.22], [-7.15, -8.43, 9.21], [-4.76, 0.0, 9.13], [-9.53, -8.42, 11.58], [-4.76, 1.68, 11.58], [-7.14, -10.1, 11.58], [-2.38, 1.68, 13.96], [-7.14, -8.42, 13.96], [-4.76, 0.0, 13.96], [-9.53, -8.42, 16.34], [-4.76, 1.68, 16.34], [-7.14, -10.1, 16.34], [-7.14, -11.79, 18.72], [-7.14, -8.42, 18.72], [-4.76, 0.0, 18.72], [-9.53, -8.59, 21.12], [-4.71, 1.75, 21.05], [-7.16, -9.99, 21.02], [-6.8, -11.34, 23.39], [-7.75, -7.89, 24.82], [-4.49, 0.49, 23.61], [-4.76, -8.57, 6.89], [-4.76, -11.65, 6.88], [-11.9, -3.37, 6.89], [-11.91, -5.04, 9.22], [-11.91, -1.7, 9.21], [-0.0, 0.0, 9.13], [-4.76, -8.42, 11.58], [-4.76, -11.79, 11.58], [-11.91, -3.37, 11.58], [-11.91, -5.05, 13.96], [-11.91, -1.68, 13.96], [-4.76, -13.47, 13.96], [-4.76, -8.42, 16.34], [-4.76, -11.79, 16.34], [-11.91, -3.37, 16.34], [-11.91, -5.05, 18.72], [-11.91, -1.68, 18.72], [-4.76, -13.47, 18.72], [-4.83, -8.46, 21.08], [-4.86, -11.66, 20.92], [-11.98, -3.39, 21.11], [-12.02, -4.97, 24.25], [-11.87, -1.29, 22.96], [-0.2, 0.01, 23.11], [-11.57, -1.37, 39.15], [-4.18, -7.75, 39.2], [-2.21, -4.97, 37.9], [-12.03, -2.02, 37.22], [-8.66, 2.74, 37.05], [-11.17, -0.8, 35.57], [-3.87, -7.32, 35.35], [-1.73, -4.32, 34.43], [-11.51, -1.29, 33.49], [-4.18, -7.73, 33.17], [-10.59, -0.05, 31.89], [-3.26, -6.49, 31.58], [-10.67, 3.16, 30.97], [-10.94, -0.49, 29.72], [-3.64, -7.03, 29.52], [-10.15, 0.81, 28.09], [-2.81, -5.74, 27.95], [-10.08, 4.01, 26.99], [-10.72, 0.25, 25.97], [-3.36, -6.39, 25.95], [-8.39, -3.61, 39.15], [-10.53, -3.26, 39.2], [-8.56, -0.48, 37.9], [-8.86, -4.27, 37.22], [-5.49, 0.49, 37.05], [-7.99, -3.04, 35.57], [-10.22, -2.83, 35.35], [-8.08, 0.17, 34.43], [-8.33, -3.53, 33.49], [-10.53, -3.24, 33.17], [-7.41, -2.29, 31.89], [-9.61, -2.0, 31.58], [-7.57, 0.97, 30.92], [-7.73, -2.68, 29.71], [-9.92, -2.44, 29.42], [-6.86, -1.51, 28.02], [-9.0, -1.08, 27.82], [-7.46, 2.19, 26.73], [-7.22, -2.14, 25.81], [-9.4, -1.52, 25.74], [-9.19, 5.37, 39.15], [-1.79, -1.01, 39.2], [-4.59, -11.7, 37.9], [-9.65, 4.71, 37.22], [-11.05, -4.0, 37.05], [-8.78, 5.94, 35.57], [-1.49, -0.58, 35.35], [-4.12, -11.06, 34.43], [-9.12, 5.45, 33.49], [-1.8, -1.0, 33.17], [-12.97, -6.78, 31.89], [-0.88, 0.24, 31.58], [-13.07, -3.56, 30.94], [-13.26, -7.23, 29.72], [-1.18, -0.24, 29.47], [-12.36, -5.97, 28.11], [-5.04, -12.42, 27.9], [-12.19, -2.93, 26.87], [-12.74, -6.45, 25.96], [-0.61, 0.38, 25.86], [-5.22, -5.86, 39.15], [-7.35, -5.5, 39.2], [-5.38, -2.72, 37.9], [-5.68, -6.51, 37.22], [-2.31, -1.75, 37.05], [-4.82, -5.29, 35.57], [-7.04, -5.07, 35.35], [-4.91, -2.08, 34.43], [-5.16, -5.78, 33.49], [-7.36, -5.49, 33.17], [-4.24, -4.54, 31.89], [-6.44, -4.25, 31.58], [-4.32, -1.29, 30.77], [-4.63, -4.99, 29.76], [-6.85, -4.75, 29.5], [-3.78, -3.79, 28.09], [-5.98, -3.54, 27.87], [-3.77, -0.64, 27.46], [-4.24, -4.41, 25.99], [-6.38, -4.16, 25.88], [-6.01, 3.12, 39.15], [-8.14, 3.48, 39.2], [-10.94, -7.21, 37.9], [-6.48, 2.47, 37.22], [-7.87, -6.24, 37.05], [-5.61, 3.7, 35.57], [-7.84, 3.91, 35.35], [-10.47, -6.57, 34.43], [-5.95, 3.2, 33.49], [-8.15, 3.49, 33.17], [-9.8, -9.03, 31.89], [-7.23, 4.73, 31.58], [-9.92, -5.77, 30.92], [-10.13, -9.51, 29.72], [-7.54, 4.26, 29.41], [-9.18, -8.34, 28.11], [-11.32, -7.92, 27.8], [-9.54, -4.79, 26.96], [-9.42, -8.97, 25.93], [-11.44, -8.17, 25.62], [-2.84, 0.88, 39.15], [-4.97, 1.23, 39.2], [-7.76, -9.46, 37.9], [-3.3, 0.22, 37.22], [-4.7, -8.49, 37.05], [-2.43, 1.45, 35.57], [-4.66, 1.66, 35.35], [-7.29, -8.82, 34.43], [-2.77, 0.96, 33.49], [-4.98, 1.25, 33.17], [-6.62, -11.27, 31.89], [-4.06, 2.49, 31.58], [-6.73, -8.04, 30.89], [-6.93, -11.71, 29.74], [-4.43, 1.92, 29.53], [-6.13, -10.54, 28.02], [-8.31, -10.36, 27.91], [-6.21, -7.31, 27.48], [-6.66, -11.25, 25.83], [-4.08, 2.38, 25.95]], "relaxed_positions_A": [[-9.52, -1.83, 6.89], [-9.52, -4.91, 6.88], [-7.14, -3.37, 6.89], [-7.14, -5.04, 9.22], [-7.15, -1.7, 9.21], [-9.53, -6.74, 9.13], [-9.53, -1.68, 11.58], [-9.53, -5.05, 11.58], [-7.14, -3.37, 11.58], [-7.14, -5.05, 13.96], [-7.14, -1.68, 13.96], [-9.53, -6.74, 13.96], [-9.53, -1.68, 16.34], [-9.53, -5.05, 16.34], [-7.14, -3.37, 16.34], [-7.14, -5.05, 18.72], [-7.14, -1.68, 18.72], [-9.53, -6.74, 18.72], [-9.38, -1.85, 20.96], [-9.67, -4.93, 21.17], [-7.05, -3.49, 21.21], [-7.3, -6.14, 22.33], [-6.59, -1.29, 23.93], [-9.9, -6.82, 23.37], [-9.52, 4.9, 6.89], [-9.52, 1.82, 6.88], [-7.14, 3.36, 6.89], [-7.14, 1.7, 9.22], [-7.15, 5.04, 9.21], [-9.53, 0.0, 9.13], [-9.53, 5.05, 11.58], [-9.53, 1.68, 11.58], [-7.14, 3.37, 11.58], [-7.14, 1.68, 13.96], [-7.14, 5.05, 13.96], [-9.53, 0.0, 13.96], [-9.53, 5.05, 16.34], [-9.53, 1.68, 16.34], [-7.14, 3.37, 16.34], [-7.14, 1.68, 18.72], [-7.14, 5.05, 18.72], [-9.53, 0.0, 18.72], [-9.74, 4.92, 21.01], [-9.6, 1.63, 21.12], [-7.22, 3.42, 21.08], [-7.02, 1.78, 23.44], [-12.09, -7.18, 21.81], [-9.16, -0.28, 23.2], [-4.76, -1.83, 6.89], [-4.76, -4.91, 6.88], [-2.38, -3.37, 6.89], [-2.38, -5.04, 9.22], [-2.38, -1.7, 9.21], [-4.76, -6.74, 9.13], [-4.76, -1.68, 11.58], [-4.76, -5.05, 11.58], [-2.38, -3.37, 11.58], [-2.38, -5.05, 13.96], [-2.38, -1.68, 13.96], [-4.76, -6.74, 13.96], [-4.76, -1.68, 16.34], [-4.76, -5.05, 16.34], [-2.38, -3.37, 16.34], [-2.38, -5.05, 18.72], [-2.38, -1.68, 18.72], [-4.76, -6.74, 18.72], [-4.73, -1.62, 21.13], [-4.58, -5.05, 21.28], [-2.42, -3.36, 21.17], [-9.98, 1.9, 24.76], [-2.53, -1.75, 23.68], [-4.92, -6.81, 23.55], [-9.52, -8.57, 6.89], [-4.76, 1.82, 6.88], [-7.14, -10.11, 6.89], [-7.14, -11.77, 9.22], [-7.15, -8.43, 9.21], [-4.76, 0.0, 9.13], [-9.53, -8.42, 11.58], [-4.76, 1.68, 11.58], [-7.14, -10.1, 11.58], [-2.38, 1.68, 13.96], [-7.14, -8.42, 13.96], [-4.76, 0.0, 13.96], [-9.53, -8.42, 16.34], [-4.76, 1.68, 16.34], [-7.14, -10.1, 16.34], [-7.14, -11.79, 18.72], [-7.14, -8.42, 18.72], [-4.76, 0.0, 18.72], [-9.49, -8.56, 21.16], [-4.7, 1.78, 21.03], [-7.14, -10.01, 21.0], [-6.74, -11.3, 23.44], [-7.75, -7.93, 24.88], [-4.45, 0.52, 23.53], [-4.76, -8.57, 6.89], [-4.76, -11.65, 6.88], [-11.9, -3.37, 6.89], [-11.91, -5.04, 9.22], [-11.91, -1.7, 9.21], [-0.0, 0.0, 9.13], [-4.76, -8.42, 11.58], [-4.76, -11.79, 11.58], [-11.91, -3.37, 11.58], [-11.91, -5.05, 13.96], [-11.91, -1.68, 13.96], [-4.76, -13.47, 13.96], [-4.76, -8.42, 16.34], [-4.76, -11.79, 16.34], [-11.91, -3.37, 16.34], [-11.91, -5.05, 18.72], [-11.91, -1.68, 18.72], [-4.76, -13.47, 18.72], [-4.84, -8.42, 21.12], [-4.83, -11.66, 20.95], [-11.96, -3.37, 21.09], [-11.94, -5.01, 24.43], [-11.88, -1.34, 23.06], [-0.17, 0.02, 23.14], [-11.58, -1.41, 39.33], [-4.19, -7.8, 39.38], [-2.22, -5.01, 38.08], [-12.05, -2.07, 37.4], [-8.68, 2.69, 37.23], [-11.18, -0.84, 35.75], [-3.88, -7.37, 35.53], [-1.75, -4.37, 34.61], [-11.52, -1.34, 33.67], [-4.2, -7.78, 33.35], [-10.6, -0.1, 32.07], [-3.28, -6.54, 31.76], [-10.68, 3.15, 31.01], [-10.94, -0.53, 29.87], [-3.67, -7.07, 29.65], [-10.13, 0.78, 28.21], [-2.81, -5.78, 28.06], [-10.1, 4.01, 27.04], [-10.68, 0.22, 26.07], [-3.35, -6.41, 26.01], [-8.41, -3.66, 39.33], [-10.54, -3.31, 39.38], [-8.57, -0.52, 38.08], [-8.87, -4.32, 37.4], [-5.5, 0.45, 37.23], [-8.01, -3.09, 35.75], [-10.24, -2.88, 35.53], [-8.1, 0.12, 34.61], [-8.35, -3.58, 33.67], [-10.55, -3.29, 33.35], [-7.43, -2.34, 32.07], [-9.63, -2.05, 31.76], [-7.55, 0.93, 30.99], [-7.74, -2.72, 29.85], [-9.96, -2.51, 29.56], [-6.86, -1.52, 28.12], [-9.05, -1.18, 27.93], [-7.32, 1.99, 26.85], [-7.24, -2.18, 25.91], [-9.45, -1.61, 25.83], [-9.2, 5.32, 39.33], [-1.81, -1.06, 39.38], [-4.6, -11.75, 38.08], [-9.67, 4.66, 37.4], [-11.06, -4.04, 37.23], [-8.8, 5.89, 35.75], [-1.5, -0.63, 35.53], [-4.13, -11.11, 34.61], [-9.14, 5.4, 33.67], [-1.82, -1.05, 33.35], [-12.99, -6.83, 32.07], [-0.9, 0.19, 31.76], [-13.07, -3.59, 31.06], [-13.27, -7.27, 29.86], [-1.21, -0.29, 29.6], [-12.36, -6.0, 28.21], [-5.05, -12.47, 28.0], [-12.29, -2.9, 26.96], [-12.72, -6.48, 26.05], [-0.63, 0.35, 25.92], [-5.23, -5.91, 39.33], [-7.37, -5.55, 39.38], [-5.4, -2.77, 38.08], [-5.7, -6.56, 37.4], [-2.33, -1.8, 37.23], [-4.83, -5.33, 35.75], [-7.06, -5.12, 35.53], [-4.92, -2.13, 34.61], [-5.17, -5.83, 33.67], [-7.37, -5.54, 33.35], [-4.25, -4.59, 32.07], [-6.45, -4.3, 31.76], [-4.34, -1.34, 31.0], [-4.62, -5.02, 29.9], [-6.85, -4.79, 29.63], [-3.75, -3.78, 28.22], [-5.97, -3.55, 27.98], [-3.71, -0.67, 27.36], [-4.19, -4.4, 26.09], [-6.34, -4.19, 25.96], [-6.03, 3.08, 39.33], [-8.16, 3.43, 39.38], [-10.96, -7.26, 38.08], [-6.49, 2.42, 37.4], [-7.89, -6.29, 37.23], [-5.62, 3.65, 35.75], [-7.85, 3.86, 35.53], [-10.48, -6.62, 34.61], [-5.96, 3.15, 33.67], [-8.17, 3.44, 33.35], [-9.81, -9.08, 32.07], [-7.25, 4.69, 31.76], [-9.92, -5.82, 31.06], [-10.13, -9.55, 29.86], [-7.57, 4.19, 29.55], [-9.2, -8.37, 28.19], [-11.37, -8.01, 27.9], [-9.44, -4.91, 27.1], [-9.45, -9.01, 25.99], [-11.53, -8.29, 25.71], [-2.85, 0.83, 39.33], [-4.98, 1.18, 39.38], [-7.78, -9.5, 38.08], [-3.32, 0.17, 37.4], [-4.71, -8.53, 37.23], [-2.45, 1.4, 35.75], [-4.68, 1.61, 35.53], [-7.31, -8.86, 34.61], [-2.79, 0.91, 33.67], [-4.99, 1.2, 33.35], [-6.64, -11.32, 32.07], [-4.07, 2.44, 31.76], [-6.77, -8.08, 31.12], [-6.93, -11.74, 29.87], [-4.42, 1.87, 29.65], [-6.12, -10.56, 28.09], [-8.32, -10.41, 28.0], [-6.21, -7.28, 27.48], [-6.64, -11.23, 25.89], [-4.09, 2.33, 25.99]], "largest_force_eV_per_A": 0.124}, "notes_on_the_results": {"warnings": ["The joined cell has rearranged, moving an atom of Na in Na₂Se by 2.3 Å, and another search could end elsewhere.", "The crystals have begun to react or mix, and the values include that. These atoms have lost at least half of their shortest bonds to their own crystal, and are bonded to the other: 1 Na of Na₂Se (from Se to O).", "Relaxation hadn't settled in the joined cell (0.12 eV/Å)."]}, "run_times": ["structure search with the learned potential PET-MAD and D3 (240 atoms): 590 s on 16 vCPUs (AMD EPYC).", "r²SCAN+rVV10 potentials and edges of a bulk crystal in our DFT code (3 atoms): 4 s on 16 vCPUs (AMD EPYC).", "HSE06 band edges of a bulk crystal in our DFT code (3 atoms): 5 s on 16 vCPUs (AMD EPYC).", "r²SCAN+rVV10 relaxation of a slab in our DFT code, 7 runs (240 atoms): 3,610 to 6,688 s each on 60 vCPUs (AMD EPYC, Intel Xeon).", "r²SCAN+rVV10 single point of a slab in our DFT code, 3 runs (240 atoms): 2,860 to 6,938 s each on 60 vCPUs (AMD EPYC, Intel Xeon).", "r²SCAN+rVV10 relaxation of a slab in our DFT code (120 atoms): 230 s on 16 vCPUs (Intel Xeon).", "r²SCAN+rVV10 single point of a slab in our DFT code (120 atoms): 237 s on 16 vCPUs (Intel Xeon).", "r²SCAN+rVV10 relaxation of a slab in our DFT code, 3 runs (120 atoms): 2,253 to 4,383 s each on 16 vCPUs (Intel Xeon).", "r²SCAN+rVV10 single point of a slab in our DFT code, 3 runs (120 atoms): 1,194 to 1,239 s each on 16 vCPUs (Intel Xeon)."]}